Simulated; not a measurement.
{"material": "Im-3m Ta(111) on P2₁/m In₆S₇(001)", "family": "metals on semiconductors and insulators", "design": {"substrate": "In6S7", "film": "Ta", "fit": 1}, "method": "One abrupt interface between two stoichiometric slabs in vacuum, at 0 K, with the film strained to the substrate. Indices are on the axes of each space group's standard setting. Each crystal was relaxed beforehand in r²SCAN+rVV10 in VASP. The learned potential PET-MAD ranked its faces and endings, and with D3 chose the arrangement, and but for magnetic metals and some other magnets set the film's thinning and inner displacements and each slab's far face, which DFT holds as they are. r²SCAN+rVV10 in our DFT code (PAW, 480 eV, dipole correction) relaxed up to 6 Å on each side of the interface, and the same atoms of each slab alone, for up to three pairs of endings. The values are those of the pair with the highest work of separation less the cost of its two cuts, which is the potential's less what the bare slabs gain in DFT. Band edges are those of the unstrained bulk crystals in HSE06, plus any spin–orbit shift from r²SCAN in VASP, lined up by the atoms' potentials in each slab's middle, and followed to the interface along any field there.", "check_against_measurements": {"summary": "The barriers were compared with published measurements on 249 pairs, whatever face was measured and with a pair's two barriers related by its measured gap, and were 0.45 eV off for electrons and 0.53 for holes (root mean square), with the largest misses on wide gaps. Their differences between two substrates under one metal beat predicting none, though for electrons only narrowly without the gaps of over 5 eV, but those between two metals on one substrate didn't: they were 0.44 eV off against 0.38, though 70% of those measured at 0.2 eV or more had the right sign. The works were compared with those of 62 pairs, mostly from liquid drops on ceramics or glass and then raised by 28% (the median by which the solid metals' calculated surface energies exceed their liquids' measured surface tensions), and were 0.76 J/m² too high on average, most of all on nitrides, SiC and diamond, and their differences were worse than predicting none (1.04 against 0.54 J/m²). The dipole is unchecked. Where two metals' barriers were calculated to differ by 0.65 eV or more, the measured difference was typically a third of that, so a ranking of metals is the calculation's, and may not hold in real contacts. The 25 electron barriers that were calculated at 0.6 eV or less, with 1.5 eV or more for holes, were 0.5 eV too low on average. About a fifth of the library was added after this comparison: most of its magnets, ordered alloys and semimetals, every crystal of over 24 atoms, and those with Pr, Nd or a noble gas. Eleven electron barriers with those metals, seven of them Cr's, were then 0.77 eV off, or 0.43 without Cr on BN, which was 2.2 eV too low. Three more were stopped unfinished.", "properties": {"electron barrier": {"bar": "missed, with an error in a change of substrate of 0.63 eV, against a bar of 0.40 and 1.31 for predicting no change", "least_change_taken_as_resolved": "0.65 eV"}, "hole barrier": {"bar": "missed, with an error in a change of substrate of 0.80 eV, against a bar of 0.40 and 1.71 for predicting no change", "least_change_taken_as_resolved": "0.8 eV"}}, "failed": {"a barrier's change between two metals on one substrate": "an error of 0.44 eV, against a bar of 0.40 and 0.38 for predicting no change", "work of separation": "an error in a change of 1.04 J/m², against a bar of 0.45 and 0.54 for predicting no change"}}, "known_limit": "Against measurements of liquid metals on crystals with a gap, this method's works of separation did worse than predicting no change. They are those of ideal, clean faces, and can be many times the measured ones, above all on diamond, SiC and nitrides.", "warnings": ["Only those faces of In₆S₇ that have small cells were tried, so it may have one of lower energy.", "Nothing tests how far the two crystals would react in time, or whether this interface could be grown. Other faces, endings or oxygen contents can give very different values."], "caution": "Some of these results are doubtful; see the notes after them.", "substrate": {"formula": "In6S7", "space_group": "P2_1/m", "lattice_lengths_A": [9.13, 3.886, 17.212], "face": "(001)", "cells_in_the_ending": 1, "outer_planes_before_relaxing": "S, In at 0.9 Å, S at 1.6 Å, In at 2.1 Å (the cut goes through a plane of S₂, and leaves it partly filled, with S)", "on_the_relaxed_bare_face": "each element's outermost atom lies at a depth of 0.0 Å for S and 1.0 Å for In", "hse06_gap_eV": 0.71, "r2scan_rvv10_gap_without_spin_orbit_coupling_eV": 0.34, "spin_orbit_coupling_included": true, "bare_ionisation_energy_eV": 5.51, "bare_electron_affinity_eV": 4.81}, "film": {"formula": "Ta", "space_group": "Im-3m", "lattice_lengths_A": [3.294, 3.294, 3.294], "face": "(111)", "cells_in_the_ending": 1, "outer_planes_before_relaxing": "Ta, Ta at 1.0 Å, Ta at 1.9 Å, Ta at 2.9 Å", "note": "The lattice lengths are the unstrained crystal's, and the bare levels the strained film's.", "bare_work_function_eV": 3.8}, "fit": "4 cells of Ta(111) on 2 of In₆S₇(001), with [1-21] along [010], in 71.0 Å² and 156 atoms; the film is strained by −2.0% and −3.7% in the plane and +3.0% along its normal", "values": {"electron_barrier_eV": -0.04, "hole_barrier_eV": 0.74, "work_of_separation_J_per_m2": 3.01, "shortest_distance_across_A": 2.39, "interface_dipole_eV": -0.97}, "standard_errors": {"electron_barrier_eV": 0.2, "hole_barrier_eV": 0.2, "interface_dipole_eV": 0.2}, "definitions": {"electron_barrier_eV": "The substrate's conduction edge less the Fermi level.", "hole_barrier_eV": "The Fermi level less the substrate's valence edge.", "work_of_separation_J_per_m2": "The energy to part the interface into two relaxed slabs, with the film still strained.", "shortest_distance_across_A": "The shortest distance between an atom of the substrate and one of the film.", "interface_dipole_eV": "How far joining raises the film's levels against the substrate's, from where a common vacuum level puts them.", "standard_errors": "Rough allowances for tied endings, a field in a slab, charge in r²SCAN's bands or a semimetal's gap on the k-mesh. They aren't statistical, and leave out the method's own error."}, "search": ["the learned potential PET-MAD, with D3's dispersion, relaxed 32 placings, and has a work of separation of 3.23 J/m² for this one", "In₆S₇ ends, before relaxing and in one cell of its face, in S, In at 0.9 Å, S at 1.6 Å, In at 2.1 Å (the cut goes through a plane of S₂, and leaves it partly filled, with S)"], "other_endings": [], "bonding": "shortest distance across 2.39 Å (Ta–S, the film's atom first); contacts within 1.17 times their covalent radii and 0.7 Å of both atoms' shortest: Ta–S 28.2 per nm² at 2.39–3.04 Å, Ta–In 14.1 per nm² at 2.78–3.13 Å", "structure": {"cell_A": [[7.772, 0.0, 0.0], [0.0, 9.13, 0.0], [0.0, 0.0, 60.48]], "symbols": "S In S In S In S In S In S S In In S S In S In S In S In S In S S In S In S In S In S In S S In In S S In S In S In S In S In S S In S In S In S In S In S S In In S S In S In S In S In S In S S In S In S In S In S In S S In In S S In S In S In S In S In S Ta Ta Ta Ta Ta Ta Ta Ta Ta Ta Ta Ta Ta Ta Ta Ta Ta Ta Ta Ta Ta Ta Ta Ta Ta Ta Ta Ta Ta Ta Ta Ta Ta Ta Ta Ta Ta Ta Ta Ta Ta Ta Ta Ta Ta Ta Ta Ta Ta Ta Ta Ta", "substrate_atoms": 104, "positions_from_the_learned_potential_A": [[2.91, 2.04, 7.46], [0.97, 0.6, 8.49], [2.91, 8.0, 8.69], [2.91, 3.39, 9.59], [0.97, 2.06, 10.61], [2.91, 6.07, 10.3], [0.97, 6.82, 11.78], [2.93, 0.19, 12.15], [2.91, 3.96, 13.16], [0.97, 5.42, 14.0], [0.97, 1.02, 14.23], [2.91, 7.01, 15.21], [2.91, 2.48, 15.22], [0.97, 8.68, 16.28], [0.97, 4.15, 16.3], [2.91, 1.0, 17.28], [2.91, 5.74, 17.51], [0.97, 7.19, 18.35], [0.97, 1.53, 19.55], [2.91, 4.17, 19.58], [0.97, 5.01, 20.99], [2.91, 8.97, 21.22], [0.97, 7.53, 22.12], [0.97, 2.98, 22.65], [2.91, 1.3, 23.39], [2.91, 5.83, 24.08], [0.97, 8.88, 24.27], [0.97, 4.28, 24.96], [2.91, 2.59, 25.7], [2.91, 7.18, 26.22], [0.97, 5.73, 27.13], [2.91, 0.56, 27.35], [0.97, 1.4, 28.77], [2.91, 4.05, 28.8], [2.91, 7.52, 30.0], [0.97, 8.97, 30.84], [0.97, 4.58, 31.07], [2.91, 1.43, 32.05], [2.91, 6.03, 32.06], [0.97, 3.1, 33.13], [0.97, 7.7, 33.14], [2.91, 4.55, 34.12], [2.91, 0.16, 34.35], [0.97, 1.61, 35.19], [0.9, 5.36, 36.17], [2.97, 7.7, 36.35], [1.04, 8.24, 38.03], [2.85, 3.58, 38.92], [1.16, 1.91, 37.88], [6.88, 7.89, 41.1], [1.6, 5.95, 39.68], [0.56, 1.42, 40.57], [6.79, 2.04, 7.46], [4.85, 0.6, 8.49], [6.79, 8.0, 8.69], [6.8, 3.39, 9.59], [4.85, 2.06, 10.61], [6.8, 6.07, 10.3], [4.85, 6.82, 11.78], [6.81, 0.19, 12.15], [6.8, 3.96, 13.16], [4.86, 5.42, 14.0], [4.86, 1.02, 14.23], [6.8, 7.01, 15.21], [6.8, 2.48, 15.22], [4.86, 8.68, 16.28], [4.86, 4.15, 16.3], [6.8, 1.0, 17.28], [6.8, 5.74, 17.51], [4.86, 7.19, 18.35], [4.86, 1.53, 19.55], [6.8, 4.17, 19.58], [4.86, 5.01, 20.99], [6.8, 8.97, 21.22], [4.86, 7.53, 22.12], [4.86, 2.98, 22.65], [6.8, 1.3, 23.39], [6.8, 5.83, 24.08], [4.86, 8.88, 24.27], [4.86, 4.28, 24.96], [6.8, 2.59, 25.7], [6.8, 7.18, 26.22], [4.86, 5.73, 27.13], [6.8, 0.56, 27.35], [4.86, 1.4, 28.77], [6.8, 4.05, 28.8], [6.8, 7.52, 30.0], [4.86, 8.97, 30.84], [4.86, 4.58, 31.07], [6.8, 1.43, 32.05], [6.8, 6.03, 32.06], [4.86, 3.1, 33.13], [4.86, 7.7, 33.14], [6.8, 4.55, 34.12], [6.8, 0.16, 34.35], [4.86, 1.61, 35.19], [4.79, 5.19, 36.38], [6.74, 7.74, 36.56], [4.73, 8.71, 37.89], [6.96, 3.56, 37.86], [5.04, 2.15, 38.9], [3.87, 7.33, 40.12], [6.91, 3.94, 40.45], [3.58, 1.31, 41.25], [1.86, 8.18, 53.02], [3.16, 1.33, 52.21], [4.45, 8.18, 51.43], [5.74, 5.9, 50.31], [3.15, 1.33, 49.39], [4.44, 8.18, 48.39], [1.84, 8.18, 47.42], [3.17, 1.33, 46.51], [4.42, 8.16, 45.46], [1.83, 8.16, 44.42], [3.18, 1.34, 43.65], [4.38, 8.25, 42.5], [1.71, 8.37, 41.49], [1.86, 3.61, 53.02], [3.16, 5.89, 52.21], [4.45, 3.61, 51.43], [5.74, 1.33, 50.31], [3.15, 5.89, 49.39], [4.44, 3.61, 48.39], [1.84, 3.61, 47.42], [3.11, 5.89, 46.4], [4.43, 3.61, 45.44], [1.84, 3.63, 44.45], [3.09, 5.84, 43.36], [4.49, 3.52, 42.47], [1.95, 3.48, 41.41], [5.75, 1.33, 53.02], [7.05, 3.61, 52.21], [0.57, 1.33, 51.43], [1.86, 8.18, 50.31], [7.03, 3.61, 49.39], [0.55, 1.33, 48.39], [5.73, 1.33, 47.42], [7.02, 3.64, 46.46], [0.56, 1.33, 45.62], [5.76, 1.33, 44.51], [7.0, 3.66, 43.51], [0.61, 1.39, 42.94], [6.01, 1.24, 41.58], [5.75, 5.9, 53.02], [7.05, 8.17, 52.21], [0.57, 5.89, 51.43], [1.86, 3.61, 50.31], [7.03, 8.18, 49.39], [0.55, 5.89, 48.39], [5.73, 5.89, 47.42], [7.01, 8.15, 46.48], [0.52, 5.9, 45.38], [5.67, 5.88, 44.42], [7.0, 8.14, 43.57], [0.49, 5.88, 42.34], [5.4, 5.99, 41.58]], "relaxed_positions_A": [[2.91, 2.04, 7.46], [0.97, 0.6, 8.49], [2.91, 8.0, 8.69], [2.91, 3.39, 9.59], [0.97, 2.06, 10.61], [2.91, 6.07, 10.3], [0.97, 6.82, 11.78], [2.93, 0.19, 12.15], [2.91, 3.96, 13.16], [0.97, 5.42, 14.0], [0.97, 1.02, 14.23], [2.91, 7.01, 15.21], [2.91, 2.48, 15.22], [0.97, 8.68, 16.28], [0.97, 4.15, 16.3], [2.91, 1.0, 17.28], [2.91, 5.74, 17.51], [0.97, 7.19, 18.35], [0.97, 1.53, 19.55], [2.91, 4.17, 19.58], [0.97, 5.01, 20.99], [2.91, 8.97, 21.22], [0.97, 7.53, 22.12], [0.97, 2.98, 22.65], [2.91, 1.3, 23.39], [2.91, 5.83, 24.08], [0.97, 8.88, 24.27], [0.97, 4.28, 24.96], [2.91, 2.59, 25.7], [2.91, 7.18, 26.22], [0.97, 5.73, 27.13], [2.91, 0.56, 27.35], [0.97, 1.4, 28.77], [2.91, 4.05, 28.8], [2.91, 7.52, 30.0], [0.97, 8.97, 30.84], [0.97, 4.58, 31.07], [2.91, 1.43, 32.05], [2.91, 6.03, 32.06], [0.97, 3.1, 33.13], [0.97, 7.7, 33.14], [2.91, 4.55, 34.12], [2.91, 0.16, 34.35], [0.97, 1.61, 35.19], [0.85, 5.33, 36.25], [2.93, 7.66, 36.29], [1.02, 8.23, 38.03], [2.86, 3.54, 38.92], [1.11, 1.94, 37.92], [6.96, 7.82, 41.08], [1.62, 5.88, 39.69], [0.58, 1.37, 40.62], [6.79, 2.04, 7.46], [4.85, 0.6, 8.49], [6.79, 8.0, 8.69], [6.8, 3.39, 9.59], [4.85, 2.06, 10.61], [6.8, 6.07, 10.3], [4.85, 6.82, 11.78], [6.81, 0.19, 12.15], [6.8, 3.96, 13.16], [4.86, 5.42, 14.0], [4.86, 1.02, 14.23], [6.8, 7.01, 15.21], [6.8, 2.48, 15.22], [4.86, 8.68, 16.28], [4.86, 4.15, 16.3], [6.8, 1.0, 17.28], [6.8, 5.74, 17.51], [4.86, 7.19, 18.35], [4.86, 1.53, 19.55], [6.8, 4.17, 19.58], [4.86, 5.01, 20.99], [6.8, 8.97, 21.22], [4.86, 7.53, 22.12], [4.86, 2.98, 22.65], [6.8, 1.3, 23.39], [6.8, 5.83, 24.08], [4.86, 8.88, 24.27], [4.86, 4.28, 24.96], [6.8, 2.59, 25.7], [6.8, 7.18, 26.22], [4.86, 5.73, 27.13], [6.8, 0.56, 27.35], [4.86, 1.4, 28.77], [6.8, 4.05, 28.8], [6.8, 7.52, 30.0], [4.86, 8.97, 30.84], [4.86, 4.58, 31.07], [6.8, 1.43, 32.05], [6.8, 6.03, 32.06], [4.86, 3.1, 33.13], [4.86, 7.7, 33.14], [6.8, 4.55, 34.12], [6.8, 0.16, 34.35], [4.86, 1.61, 35.19], [4.7, 5.14, 36.44], [6.76, 7.67, 36.45], [4.74, 8.78, 37.7], [6.94, 3.61, 37.88], [5.11, 2.11, 38.98], [3.84, 7.42, 40.14], [6.89, 3.92, 40.57], [3.57, 1.34, 41.27], [1.84, 8.18, 53.1], [3.14, 1.33, 52.29], [4.43, 8.18, 51.52], [5.72, 5.89, 50.4], [3.13, 1.33, 49.47], [4.42, 8.18, 48.48], [1.82, 8.18, 47.5], [3.17, 1.32, 46.58], [4.42, 8.15, 45.53], [1.83, 8.14, 44.46], [3.2, 1.34, 43.68], [4.33, 8.25, 42.55], [1.69, 8.32, 41.43], [1.84, 3.61, 53.1], [3.14, 5.89, 52.29], [4.43, 3.61, 51.52], [5.72, 1.33, 50.4], [3.13, 5.89, 49.47], [4.42, 3.61, 48.48], [1.82, 3.61, 47.5], [3.11, 5.88, 46.48], [4.43, 3.62, 45.5], [1.84, 3.63, 44.47], [3.09, 5.83, 43.39], [4.47, 3.55, 42.53], [1.96, 3.48, 41.44], [5.73, 1.33, 53.1], [7.02, 3.61, 52.29], [0.55, 1.33, 51.52], [1.84, 8.18, 50.4], [7.01, 3.61, 49.47], [0.53, 1.33, 48.48], [5.71, 1.33, 47.5], [7.02, 3.65, 46.53], [0.56, 1.33, 45.66], [5.76, 1.32, 44.55], [7.0, 3.68, 43.53], [0.6, 1.37, 43.01], [5.98, 1.26, 41.67], [5.73, 5.9, 53.1], [7.02, 8.17, 52.29], [0.55, 5.89, 51.52], [1.84, 3.61, 50.4], [7.01, 8.18, 49.47], [0.53, 5.89, 48.48], [5.71, 5.89, 47.5], [7.02, 8.14, 46.54], [0.52, 5.89, 45.44], [5.67, 5.9, 44.45], [6.98, 8.13, 43.57], [0.48, 5.88, 42.34], [5.36, 6.01, 41.59]], "largest_force_eV_per_A": 0.072}, "notes_on_the_results": {"warnings": ["In₆S₇'s bare levels, and so the dipole, are those of its partly filled plane, and may be far from a real surface's. So may the line-up, where the crystals hardly bond.", "The Fermi level has reached r²SCAN's own conduction band, whose carriers hold it back, so the barriers are less sure. The edges are read just behind the relaxed atoms.", "A negative barrier's size isn't reliable, since the edges were corrected after the charge had settled, and the k-mesh misses the band's extremum. It means that there is little or no barrier, and that the other is about the gap.", "The joined cell has rearranged, moving an atom of S in In₆S₇ by 2.7 Å, and another search could end elsewhere.", "The crystals have begun to react or mix, and the values include that. These atoms have lost at least half of their shortest bonds to their own crystal, and are bonded to the other: 2 S of In₆S₇ (from In to Ta) and 2 In of In₆S₇ (from S to Ta)."]}, "run_times": ["structure search with the learned potential PET-MAD and D3 (156 atoms): 315 s on 16 vCPUs (AMD EPYC).", "r²SCAN+rVV10 potentials and edges of a bulk crystal in our DFT code (26 atoms): 20 s on 16 vCPUs (AMD EPYC).", "HSE06 band edges of a bulk crystal in our DFT code (26 atoms): 10 s on 60 vCPUs (AMD EPYC).", "r²SCAN+rVV10 relaxation of a slab in our DFT code, 3 runs (52 to 156 atoms): 33 to 376 s each on 16 vCPUs (AMD EPYC).", "r²SCAN+rVV10 single point of a slab in our DFT code (156 atoms): 271 s on 60 vCPUs (Intel Xeon).", "r²SCAN+rVV10 single point of a slab in our DFT code, 2 runs (52 to 104 atoms): 19 to 124 s each on 16 vCPUs (AMD EPYC)."]}